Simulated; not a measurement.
{"series": "Adsorption of the compounds MCl4 on Ge(100)-(2×1), with one SH and one H on each dimer, and every SH on the same side of the row", "what_changes": "the central atom M", "about": "These values are gathered from the members' own records, and the series may have further members that aren't given here. A pair of members is compared in the methods that have both. The methods disagree on it if two put it in opposite orders, each by more than any stated margin, and it's otherwise too close to tell if one is within that margin. Signs are counted likewise. A percentage is null where the mean size is within the margin. Agreement between methods doesn't show that they're right.", "quantities": [{"quantity": "adsorption energy, in eV", "methods_and_checks": ["Plane-wave PAW DFT, with one adsorbate in a periodic slab's cell. A learned potential proposed the poses, r²SCAN+rVV10 relaxed the best, and the other functionals took its lowest structure, which they relaxed again on metals and left as it was elsewhere, so another form may be lower in them. Each value is for the lowest structure found in which the adsorbate stays whole, counted from the clean slab and the free adsorbate, and is negative for binding. A member that reacted in every start, or in effect in its lowest structure, is missing. Reactions weren't searched for and no barrier was calculated, so a member with no remark on a lower product may be only metastable too. Members can also differ in their cell, as each one's coverage shows, and unlike surfaces in their slab's thickness and in how fully they're ended."], "members": [{"member": "SiCl4", "note": "0.8 per nm²; no bond to the surface; its class is unchecked against measurements", "r²SCAN+rVV10": -0.31, "rev-vdW-DF2": -0.29, "RPBE-D3": -0.32, "HSE06-D3": -0.43, "ωB97M-V": -0.37}, {"member": "TiCl4", "note": "0.8 per nm²; Ti bonded to the surface's S at 2.73 Å, reaching below the outermost atoms; its class is unchecked against measurements", "r²SCAN+rVV10": -0.49, "rev-vdW-DF2": -0.38, "RPBE-D3": -0.36, "HSE06-D3": -0.71, "ωB97M-V": -0.56}, {"member": "ZrCl4", "note": "0.8 per nm²; Zr bonded to the surface's S at 2.86 Å; its class is unchecked against measurements", "r²SCAN+rVV10": -0.95, "rev-vdW-DF2": -0.79, "RPBE-D3": -0.65, "HSE06-D3": -1.13, "ωB97M-V": -1.06}, {"member": "HfCl4", "note": "0.8 per nm²; Hf bonded to the surface's S at 2.82 Å; its class is unchecked against measurements", "r²SCAN+rVV10": -0.92, "rev-vdW-DF2": -0.76, "RPBE-D3": -0.64, "HSE06-D3": -1.11, "ωB97M-V": -1.03}], "agreement": {"margin": 0.05, "all methods": {"on_each_member's_sign": {"agree": 4, "disagree": 0}, "on_each_pair's_order": {"agree": 4, "disagree": 0, "too_close_to_tell": 2}}, "rev-vdW-DF2 against r²SCAN+rVV10": {"on_each_member's_sign": {"agree": 4, "disagree": 0}, "on_each_pair's_order": {"agree": 5, "disagree": 0, "too_close_to_tell": 1}, "mean_difference": 0.112, "mean_absolute_difference_as_percent_of_the_mean_size": 16.9, "mean_absolute_difference_in_changes_between_members_as_percent_of_their_mean_size": 20.0}, "RPBE-D3 against r²SCAN+rVV10": {"on_each_member's_sign": {"agree": 4, "disagree": 0}, "on_each_pair's_order": {"agree": 4, "disagree": 0, "too_close_to_tell": 2}, "mean_difference": 0.175, "mean_absolute_difference_as_percent_of_the_mean_size": 27.0, "mean_absolute_difference_in_changes_between_members_as_percent_of_their_mean_size": 46.0}, "HSE06-D3 against r²SCAN+rVV10": {"on_each_member's_sign": {"agree": 4, "disagree": 0}, "on_each_pair's_order": {"agree": 5, "disagree": 0, "too_close_to_tell": 1}, "mean_difference": -0.177, "mean_absolute_difference_as_percent_of_the_mean_size": 26.6, "mean_absolute_difference_in_changes_between_members_as_percent_of_their_mean_size": 13.2}, "ωB97M-V against r²SCAN+rVV10": {"on_each_member's_sign": {"agree": 4, "disagree": 0}, "on_each_pair's_order": {"agree": 5, "disagree": 0, "too_close_to_tell": 1}, "mean_difference": -0.0875, "mean_absolute_difference_as_percent_of_the_mean_size": 13.1, "mean_absolute_difference_in_changes_between_members_as_percent_of_their_mean_size": 8.1}}}]}